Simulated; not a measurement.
{"series": "Thermal ALD from Mo(CH2CHCH2)Cp(CO)2 and O3", "what_changes": "the film or its face", "about": "These values are gathered from the members' own records, and the series may have further members that aren't given here. A pair of members is compared in the methods that have both. The methods disagree on it if two put it in opposite orders, each by more than any stated margin, and it's otherwise too close to tell if one is within that margin. Signs are counted likewise. A percentage is null where the mean size is within the margin. Agreement between methods doesn't show that they're right.", "quantities": [{"quantity": "the lowest temperature at which the film grows, limited or not, in K", "methods_and_checks": ["Our own mean-field simulations of thermal ALD on one face of the film, every 25 °C from 50 to 650 °C, with rate constants from plane-wave DFT: rev-vdW-DF2's structures and vibrations, and each functional's single points. Doses are 10 Pa of the precursor for 2 s and 100 Pa of each co-reactant for 10 s. optB88-vdW is close kin to rev-vdW-DF2, and RPBE has no dispersion, which can give a molecule a false barrier to landing. The model has only the film's own surface and buries free carbon only where a quantity says so, so it can miss the decomposition that ends a real window. It assumes that by-products never return, so that an uphill cycle can run, that a dose of Si or B limits itself, and that just one layer of a compound film can react in a cycle, and mixes freely. It also assumes that H and a co-reactant's own species don't crowd the precursor's, though in DFT's layers they do. Many windows rest on that, so a note gives rev-vdW-DF2's value with shared crowding where it differs. Each cycle has its own list of steps, whose choice can change a carbon-bearing precursor's growth hundreds of times, and decide whether there is any. A full layer can jam, since a step's products need their whole size in it, which can give a false lack of growth. Growth can be very sensitive to those sizes: making one residue 7% smaller cut one cycle's a hundredfold, and giving fragments that differ only in H their own sizes, in place of one, moved some onsets by over 200 K, in several functionals alike. Growth counts as the film's where it's near its composition, the precursor doesn't go on depositing with its residues, and no one foreign solid stays favoured, with over one atom a nm² of its foreign elements on the face, through all the doses (in unlimited growth, the precursor's) of the last cycle, or of most of the last ones where they swing. One usually is after some dose, so a real film may be impure. Growth doesn't count as self-limited where a longer dose of the precursor, or of a co-reactant with Al or Zn, was found to raise the deposit steeply, to several layers. All four functionals put every checked deposition from a halide, a carbonyl or RuO4 too far uphill, by about half of its enthalpy's mean size, so a lack of growth, or etching, may be false even where they agree. This model missed our pass mark against published processes (70% of each outcome right, and temperatures within 50 K, better than guessing their median and 75% in order). So did an earlier version, whose cases guided its changes. It ran at its own doses, on flat faces, and is fitted to no case, but wasn't built blind to any. Growth counted, self-limited or not, at any temperature that the paper tried, unless one foreign solid stayed favoured. The figures are rev-vdW-DF2's. Its new cases are too few for a pass. Of 6 processes that grew the metal, it grew it in 3, but all of those are just old cases with one more dose. In 6 that grew an oxide or a nitride, it grew no metal, but nothing else either. For 7 precursors, its temperatures of decomposition were a mean 219 K from the published ones (42% of the absolute temperature; +162 K with its sign), or 120 K (23%; +40 K) if their carbon can become graphite, against 85 K for guessing their median. Many of the published ones are only upper bounds, and one is disputed. On the old cases, which are no test of the changes, it grew the metal in 19 of the 24 that did (RPBE in 4, and rev-vdW-DF2 in 2 if every adsorbate crowds every other), and wrongly in 3 of the 11 that didn't. It was off by 78 K (16%; +58 K) in 18 lowest reported temperatures of growth, against 47 K for guessing, and by 267 K (50%; +255 K) in 8 of decomposition, or 126 K (24%; +37 K) with graphite, against 86 K. Temperatures outside 50 to 650 °C count as those ends, and without graphite 9 of the 15 precursors didn't decompose below 650 °C. Most of the processes that grew the metal burn the ligands of Ru, Rh or Ir, and none confirms the model's growth from a chloride, or of a silicide or an aluminide. The model also missed our pass mark on published processes for Co, Cu, Ni, Pt, W and four nitrides, with no silicide or aluminide among them. They were listed beforehand, but the model was then changed after runs on closely related cycles, and a few weren't calculated. In rev-vdW-DF2 it grew the metal in 13 of 15 that did (7 if every adsorbate crowds every other, and 4 in RPBE), though two of those were only a Cu precursor's own decomposition. The count stayed at 13 until more of nitrogen's steps were added, which made it 14, but that came after these results had been seen, so the gain is no test. It grew the metal in just 2 of 12 more that had been set aside as poorer tests. It grew a conducting nitride in 2 of 10 that did, and only from 450 °C. Of 28 that gave an oxide, another nitride or nothing, it wrongly grew the conductor in 11 (4 with that crowding), and nothing in 14. With O₂ or O₃ as the only co-reactant, all 12 processes of Co, Cu, Ni and W really gave oxides, but it gave the metal in 7. It was off by a mean 122 K (23% of the absolute temperature; +89 K with its sign) in 11 lowest reported temperatures of growth, most of all on the nitrides, against 79 K for guessing their median. In 11 temperatures of decomposition, many only bounds and none on Cu or Ni, it was off by 264 K (51%; +264 K), or 135 K (26%; +84 K) with graphite, against 66 K. Those figures count as 650 °C the 2 that didn't grow below that, and the 7 that didn't decompose (1 with graphite)."], "members": [{"member": "Mo(110)", "note": "With shared crowding, none. The cycles already deposit from 473 K in rev-vdW-DF2 (solid MoO2), 473 K in r²SCAN+rVV10 (solid MoO2), 498 K in optB88-vdW (solid MoO2) and 523 K in RPBE (solid Mo4O11), and only the favouring of that solid keeps this from counting. How much of it would form wasn't calculated. At 400 °C rev-vdW-DF2 favours solid C after Mo(CH2CHCH2)Cp(CO)2, by 0.78 eV an atom; and MoO2 after O3, by 1.65 eV an atom. The model keeps such atoms on top, for another dose to remove, so a real film may be less pure, or that solid. With O2 or O3 alone, all 12 checked published processes of Co, Cu, Ni and W gave oxides, which can't grow in these cycles, so the growth of metallic Mo is probably false. As the precursor lands, a ligand already lets go of much of its hold on the metal, so its binding includes that, and its first barriers aren't those of the whole molecule. Whether a search finds such a form is partly chance, and can make similar precursors' binding differ by over 2 eV. The precursor's carbon has no sink in the model's main runs, so any that stays shuts the face, and limits the growth by assumption. A lack of deposition by the precursor alone, or a window's upper end, is therefore no sign that it's stable. In the other limit, if its carbon can also become graphite with no barrier, which may be too easy, the precursor alone first goes on depositing at 525 °C in rev-vdW-DF2. Only bare C atoms and chains become graphite, so any other fragments can jam the face, and delay that by over 100 K. Near or below the simulated amounts of O*, DFT's layers rebuild the face or react, so their saturation is unsure, and a real face may go on reacting.", "rev-vdW-DF2": 648.0, "r²SCAN+rVV10": 698.0, "optB88-vdW": 673.0, "RPBE": 598.0}, {"member": "Mo(111)", "note": "With shared crowding, none. The cycles already deposit from 598 K in r²SCAN+rVV10 (solid MoO2) and 548 K in optB88-vdW (solid MoO2), and only the favouring of that solid keeps this from counting. How much of it would form wasn't calculated. At 350 °C rev-vdW-DF2 favours solid C after Mo(CH2CHCH2)Cp(CO)2, by 0.54 eV an atom; and MoO2 after O3, by 1.56 eV an atom. The model keeps such atoms on top, for another dose to remove, so a real film may be less pure, or that solid. With O2 or O3 alone, all 12 checked published processes of Co, Cu, Ni and W gave oxides, which can't grow in these cycles, so the growth of metallic Mo is probably false. As the precursor lands, a ligand already lets go of much of its hold on the metal, so its binding includes that, and its first barriers aren't those of the whole molecule. Whether a search finds such a form is partly chance, and can make similar precursors' binding differ by over 2 eV. The precursor's carbon has no sink in the model's main runs, so any that stays shuts the face, and limits the growth by assumption. A lack of deposition by the precursor alone, or a window's upper end, is therefore no sign that it's stable. In the other limit, if its carbon can also become graphite with no barrier, which may be too easy, the precursor alone first goes on depositing at 150 °C in rev-vdW-DF2. Only bare C atoms and chains become graphite, so any other fragments can jam the face, and delay that by over 100 K. MoO3 leaves as fast as its vapour pressure in the model allows at 625 to 650 °C in rev-vdW-DF2; 300 to 375 °C in RPBE. That rate is an upper bound, and the pressure can be several powers of ten off, so any etching, onset or end of growth there is unsure. Up to 400 °C the film is etched as MoO3 in only some functionals (375 to 400 °C in RPBE), so that may be their error. At 375 °C that gas's vapour pressure is about 1e-15 Pa in rev-vdW-DF2, 1e-18 Pa in r²SCAN+rVV10, 1e-16 Pa in optB88-vdW and 1e-4 Pa in RPBE. Near or below the simulated amounts of O*, DFT's layers rebuild the face or react, so their saturation is unsure, and a real face may go on reacting.", "rev-vdW-DF2": 573.0, "r²SCAN+rVV10": 623.0, "optB88-vdW": 623.0, "RPBE": 573.0}, {"member": "Mo(321)", "note": "With shared crowding, none. The cycles already deposit from 398 K in rev-vdW-DF2 (solid MoO2), 423 K in r²SCAN+rVV10 (solid MoO2) and 423 K in optB88-vdW (solid MoO2), and only the favouring of that solid keeps this from counting. How much of it would form wasn't calculated. At 350 °C rev-vdW-DF2 favours solid C after Mo(CH2CHCH2)Cp(CO)2, by 0.58 eV an atom; and MoO2 after O3, by 1.69 eV an atom. The model keeps such atoms on top, for another dose to remove, so a real film may be less pure, or that solid. With O2 or O3 alone, all 12 checked published processes of Co, Cu, Ni and W gave oxides, which can't grow in these cycles, so the growth of metallic Mo is probably false. In the model all sites are alike, and each fragment and top has the best place that was found, so on this face every site can act as the step's edge, and the terraces have no paths of their own. As the precursor lands, a ligand already lets go of much of its hold on the metal, so its binding includes that, and its first barriers aren't those of the whole molecule. Whether a search finds such a form is partly chance, and can make similar precursors' binding differ by over 2 eV. The precursor's carbon has no sink in the model's main runs, so any that stays shuts the face, and limits the growth by assumption. A lack of deposition by the precursor alone, or a window's upper end, is therefore no sign that it's stable. In the other limit, if its carbon can also become graphite with no barrier, which may be too easy, the precursor alone first goes on depositing at 150 °C in rev-vdW-DF2. Only bare C atoms and chains become graphite, so any other fragments can jam the face, and delay that by over 100 K. MoO3 leaves as fast as its vapour pressure in the model allows at 300 to 375 °C in RPBE. That rate is an upper bound, and the pressure can be several powers of ten off, so any etching, onset or end of growth there is unsure. At 150 °C in r²SCAN+rVV10 the cycles don't settle, but swing, and their mean is given. Such swings need the model's uniform layer, and may not be real. Up to 400 °C the film is etched as MoO3 in only some functionals (350 to 400 °C in RPBE), so that may be their error. At 350 °C that gas's vapour pressure is about 1e-16 Pa in rev-vdW-DF2, 1e-20 Pa in r²SCAN+rVV10, 1e-17 Pa in optB88-vdW and 1e-5 Pa in RPBE. Near or below the simulated amounts of C* and O*, DFT's layers rebuild the face or react, so their saturation is unsure, and a real face may go on reacting.", "rev-vdW-DF2": 573.0, "r²SCAN+rVV10": 623.0, "optB88-vdW": 573.0, "RPBE": 523.0}], "agreement": {"margin": 25.0, "all methods but RPBE": {"on_each_member's_sign": {"agree": 3, "disagree": 0}, "on_each_pair's_order": {"agree": 2, "disagree": 0, "too_close_to_tell": 1}}, "all methods": {"on_each_member's_sign": {"agree": 3, "disagree": 0}, "on_each_pair's_order": {"agree": 1, "disagree": 0, "too_close_to_tell": 2}}, "r²SCAN+rVV10 against rev-vdW-DF2": {"on_each_member's_sign": {"agree": 3, "disagree": 0}, "on_each_pair's_order": {"agree": 2, "disagree": 0, "too_close_to_tell": 1}, "mean_difference": 50.0, "mean_absolute_difference_as_percent_of_the_mean_size": 8.4, "mean_absolute_difference_in_changes_between_members_as_percent_of_their_mean_size": 0.0}, "optB88-vdW against rev-vdW-DF2": {"on_each_member's_sign": {"agree": 3, "disagree": 0}, "on_each_pair's_order": {"agree": 2, "disagree": 0, "too_close_to_tell": 1}, "mean_difference": 25.0, "mean_absolute_difference_as_percent_of_the_mean_size": 4.2, "mean_absolute_difference_in_changes_between_members_as_percent_of_their_mean_size": 66.7}, "RPBE against rev-vdW-DF2": {"on_each_member's_sign": {"agree": 3, "disagree": 0}, "on_each_pair's_order": {"agree": 1, "disagree": 0, "too_close_to_tell": 2}, "mean_difference": -33.3, "mean_absolute_difference_as_percent_of_the_mean_size": 5.6, "mean_absolute_difference_in_changes_between_members_as_percent_of_their_mean_size": 66.7}}}, {"quantity": "the lowest temperature at which one dose of the precursor by itself leaves a C atom a nm² in broken ligands, in K", "methods_and_checks": ["Our own mean-field simulations of thermal ALD on one face of the film, every 25 °C from 50 to 650 °C, with rate constants from plane-wave DFT: rev-vdW-DF2's structures and vibrations, and each functional's single points. Doses are 10 Pa of the precursor for 2 s and 100 Pa of each co-reactant for 10 s. optB88-vdW is close kin to rev-vdW-DF2, and RPBE has no dispersion, which can give a molecule a false barrier to landing. The model has only the film's own surface and buries free carbon only where a quantity says so, so it can miss the decomposition that ends a real window. It assumes that by-products never return, so that an uphill cycle can run, that a dose of Si or B limits itself, and that just one layer of a compound film can react in a cycle, and mixes freely. It also assumes that H and a co-reactant's own species don't crowd the precursor's, though in DFT's layers they do. Many windows rest on that, so a note gives rev-vdW-DF2's value with shared crowding where it differs. Each cycle has its own list of steps, whose choice can change a carbon-bearing precursor's growth hundreds of times, and decide whether there is any. A full layer can jam, since a step's products need their whole size in it, which can give a false lack of growth. Growth can be very sensitive to those sizes: making one residue 7% smaller cut one cycle's a hundredfold, and giving fragments that differ only in H their own sizes, in place of one, moved some onsets by over 200 K, in several functionals alike. Growth counts as the film's where it's near its composition, the precursor doesn't go on depositing with its residues, and no one foreign solid stays favoured, with over one atom a nm² of its foreign elements on the face, through all the doses (in unlimited growth, the precursor's) of the last cycle, or of most of the last ones where they swing. One usually is after some dose, so a real film may be impure. Growth doesn't count as self-limited where a longer dose of the precursor, or of a co-reactant with Al or Zn, was found to raise the deposit steeply, to several layers. All four functionals put every checked deposition from a halide, a carbonyl or RuO4 too far uphill, by about half of its enthalpy's mean size, so a lack of growth, or etching, may be false even where they agree. This model missed our pass mark against published processes (70% of each outcome right, and temperatures within 50 K, better than guessing their median and 75% in order). So did an earlier version, whose cases guided its changes. It ran at its own doses, on flat faces, and is fitted to no case, but wasn't built blind to any. Growth counted, self-limited or not, at any temperature that the paper tried, unless one foreign solid stayed favoured. The figures are rev-vdW-DF2's. Its new cases are too few for a pass. Of 6 processes that grew the metal, it grew it in 3, but all of those are just old cases with one more dose. In 6 that grew an oxide or a nitride, it grew no metal, but nothing else either. For 7 precursors, its temperatures of decomposition were a mean 219 K from the published ones (42% of the absolute temperature; +162 K with its sign), or 120 K (23%; +40 K) if their carbon can become graphite, against 85 K for guessing their median. Many of the published ones are only upper bounds, and one is disputed. On the old cases, which are no test of the changes, it grew the metal in 19 of the 24 that did (RPBE in 4, and rev-vdW-DF2 in 2 if every adsorbate crowds every other), and wrongly in 3 of the 11 that didn't. It was off by 78 K (16%; +58 K) in 18 lowest reported temperatures of growth, against 47 K for guessing, and by 267 K (50%; +255 K) in 8 of decomposition, or 126 K (24%; +37 K) with graphite, against 86 K. Temperatures outside 50 to 650 °C count as those ends, and without graphite 9 of the 15 precursors didn't decompose below 650 °C. Most of the processes that grew the metal burn the ligands of Ru, Rh or Ir, and none confirms the model's growth from a chloride, or of a silicide or an aluminide. The model also missed our pass mark on published processes for Co, Cu, Ni, Pt, W and four nitrides, with no silicide or aluminide among them. They were listed beforehand, but the model was then changed after runs on closely related cycles, and a few weren't calculated. In rev-vdW-DF2 it grew the metal in 13 of 15 that did (7 if every adsorbate crowds every other, and 4 in RPBE), though two of those were only a Cu precursor's own decomposition. The count stayed at 13 until more of nitrogen's steps were added, which made it 14, but that came after these results had been seen, so the gain is no test. It grew the metal in just 2 of 12 more that had been set aside as poorer tests. It grew a conducting nitride in 2 of 10 that did, and only from 450 °C. Of 28 that gave an oxide, another nitride or nothing, it wrongly grew the conductor in 11 (4 with that crowding), and nothing in 14. With O₂ or O₃ as the only co-reactant, all 12 processes of Co, Cu, Ni and W really gave oxides, but it gave the metal in 7. It was off by a mean 122 K (23% of the absolute temperature; +89 K with its sign) in 11 lowest reported temperatures of growth, most of all on the nitrides, against 79 K for guessing their median. In 11 temperatures of decomposition, many only bounds and none on Cu or Ni, it was off by 264 K (51%; +264 K), or 135 K (26%; +84 K) with graphite, against 66 K. Those figures count as 650 °C the 2 that didn't grow below that, and the 7 that didn't decompose (1 with graphite)."], "members": [{"member": "Mo(110)", "note": "Perhaps lower in rev-vdW-DF2, r²SCAN+rVV10, optB88-vdW and RPBE. As the precursor lands, a ligand already lets go of much of its hold on the metal, so its binding includes that, and its first barriers aren't those of the whole molecule. Whether a search finds such a form is partly chance, and can make similar precursors' binding differ by over 2 eV. The precursor's carbon has no sink in the model's main runs, so any that stays shuts the face, and limits the growth by assumption. A lack of deposition by the precursor alone, or a window's upper end, is therefore no sign that it's stable. In the other limit, if its carbon can also become graphite with no barrier, which may be too easy, the precursor alone first goes on depositing at 525 °C in rev-vdW-DF2. Only bare C atoms and chains become graphite, so any other fragments can jam the face, and delay that by over 100 K. Near or below the simulated amounts of O*, DFT's layers rebuild the face or react, so their saturation is unsure, and a real face may go on reacting."}, {"member": "Mo(111)", "note": "Perhaps lower in rev-vdW-DF2, r²SCAN+rVV10, optB88-vdW and RPBE. As the precursor lands, a ligand already lets go of much of its hold on the metal, so its binding includes that, and its first barriers aren't those of the whole molecule. Whether a search finds such a form is partly chance, and can make similar precursors' binding differ by over 2 eV. The precursor's carbon has no sink in the model's main runs, so any that stays shuts the face, and limits the growth by assumption. A lack of deposition by the precursor alone, or a window's upper end, is therefore no sign that it's stable. In the other limit, if its carbon can also become graphite with no barrier, which may be too easy, the precursor alone first goes on depositing at 150 °C in rev-vdW-DF2. Only bare C atoms and chains become graphite, so any other fragments can jam the face, and delay that by over 100 K. Near or below the simulated amounts of O*, DFT's layers rebuild the face or react, so their saturation is unsure, and a real face may go on reacting."}, {"member": "Mo(321)", "note": "Perhaps lower in rev-vdW-DF2, r²SCAN+rVV10, optB88-vdW and RPBE. In the model all sites are alike, and each fragment and top has the best place that was found, so on this face every site can act as the step's edge, and the terraces have no paths of their own. As the precursor lands, a ligand already lets go of much of its hold on the metal, so its binding includes that, and its first barriers aren't those of the whole molecule. Whether a search finds such a form is partly chance, and can make similar precursors' binding differ by over 2 eV. The precursor's carbon has no sink in the model's main runs, so any that stays shuts the face, and limits the growth by assumption. A lack of deposition by the precursor alone, or a window's upper end, is therefore no sign that it's stable. In the other limit, if its carbon can also become graphite with no barrier, which may be too easy, the precursor alone first goes on depositing at 150 °C in rev-vdW-DF2. Only bare C atoms and chains become graphite, so any other fragments can jam the face, and delay that by over 100 K. Near or below the simulated amounts of C* and O*, DFT's layers rebuild the face or react, so their saturation is unsure, and a real face may go on reacting."}]}, {"quantity": "the lowest temperature at which the precursor by itself goes on depositing if its carbon can also become graphite with no barrier, in K", "methods_and_checks": ["Our own mean-field simulations of thermal ALD on one face of the film, every 25 °C from 50 to 650 °C, with rate constants from plane-wave DFT: rev-vdW-DF2's structures and vibrations, and each functional's single points. Doses are 10 Pa of the precursor for 2 s and 100 Pa of each co-reactant for 10 s. optB88-vdW is close kin to rev-vdW-DF2, and RPBE has no dispersion, which can give a molecule a false barrier to landing. The model has only the film's own surface and buries free carbon only where a quantity says so, so it can miss the decomposition that ends a real window. It assumes that by-products never return, so that an uphill cycle can run, that a dose of Si or B limits itself, and that just one layer of a compound film can react in a cycle, and mixes freely. It also assumes that H and a co-reactant's own species don't crowd the precursor's, though in DFT's layers they do. Many windows rest on that, so a note gives rev-vdW-DF2's value with shared crowding where it differs. Each cycle has its own list of steps, whose choice can change a carbon-bearing precursor's growth hundreds of times, and decide whether there is any. A full layer can jam, since a step's products need their whole size in it, which can give a false lack of growth. Growth can be very sensitive to those sizes: making one residue 7% smaller cut one cycle's a hundredfold, and giving fragments that differ only in H their own sizes, in place of one, moved some onsets by over 200 K, in several functionals alike. Growth counts as the film's where it's near its composition, the precursor doesn't go on depositing with its residues, and no one foreign solid stays favoured, with over one atom a nm² of its foreign elements on the face, through all the doses (in unlimited growth, the precursor's) of the last cycle, or of most of the last ones where they swing. One usually is after some dose, so a real film may be impure. Growth doesn't count as self-limited where a longer dose of the precursor, or of a co-reactant with Al or Zn, was found to raise the deposit steeply, to several layers. All four functionals put every checked deposition from a halide, a carbonyl or RuO4 too far uphill, by about half of its enthalpy's mean size, so a lack of growth, or etching, may be false even where they agree. This model missed our pass mark against published processes (70% of each outcome right, and temperatures within 50 K, better than guessing their median and 75% in order). So did an earlier version, whose cases guided its changes. It ran at its own doses, on flat faces, and is fitted to no case, but wasn't built blind to any. Growth counted, self-limited or not, at any temperature that the paper tried, unless one foreign solid stayed favoured. The figures are rev-vdW-DF2's. Its new cases are too few for a pass. Of 6 processes that grew the metal, it grew it in 3, but all of those are just old cases with one more dose. In 6 that grew an oxide or a nitride, it grew no metal, but nothing else either. For 7 precursors, its temperatures of decomposition were a mean 219 K from the published ones (42% of the absolute temperature; +162 K with its sign), or 120 K (23%; +40 K) if their carbon can become graphite, against 85 K for guessing their median. Many of the published ones are only upper bounds, and one is disputed. On the old cases, which are no test of the changes, it grew the metal in 19 of the 24 that did (RPBE in 4, and rev-vdW-DF2 in 2 if every adsorbate crowds every other), and wrongly in 3 of the 11 that didn't. It was off by 78 K (16%; +58 K) in 18 lowest reported temperatures of growth, against 47 K for guessing, and by 267 K (50%; +255 K) in 8 of decomposition, or 126 K (24%; +37 K) with graphite, against 86 K. Temperatures outside 50 to 650 °C count as those ends, and without graphite 9 of the 15 precursors didn't decompose below 650 °C. Most of the processes that grew the metal burn the ligands of Ru, Rh or Ir, and none confirms the model's growth from a chloride, or of a silicide or an aluminide. The model also missed our pass mark on published processes for Co, Cu, Ni, Pt, W and four nitrides, with no silicide or aluminide among them. They were listed beforehand, but the model was then changed after runs on closely related cycles, and a few weren't calculated. In rev-vdW-DF2 it grew the metal in 13 of 15 that did (7 if every adsorbate crowds every other, and 4 in RPBE), though two of those were only a Cu precursor's own decomposition. The count stayed at 13 until more of nitrogen's steps were added, which made it 14, but that came after these results had been seen, so the gain is no test. It grew the metal in just 2 of 12 more that had been set aside as poorer tests. It grew a conducting nitride in 2 of 10 that did, and only from 450 °C. Of 28 that gave an oxide, another nitride or nothing, it wrongly grew the conductor in 11 (4 with that crowding), and nothing in 14. With O₂ or O₃ as the only co-reactant, all 12 processes of Co, Cu, Ni and W really gave oxides, but it gave the metal in 7. It was off by a mean 122 K (23% of the absolute temperature; +89 K with its sign) in 11 lowest reported temperatures of growth, most of all on the nitrides, against 79 K for guessing their median. In 11 temperatures of decomposition, many only bounds and none on Cu or Ni, it was off by 264 K (51%; +264 K), or 135 K (26%; +84 K) with graphite, against 66 K. Those figures count as 650 °C the 2 that didn't grow below that, and the 7 that didn't decompose (1 with graphite)."], "members": [{"member": "Mo(110)", "note": "With shared crowding, 748 K. As the precursor lands, a ligand already lets go of much of its hold on the metal, so its binding includes that, and its first barriers aren't those of the whole molecule. Whether a search finds such a form is partly chance, and can make similar precursors' binding differ by over 2 eV. The precursor's carbon has no sink in the model's main runs, so any that stays shuts the face, and limits the growth by assumption. A lack of deposition by the precursor alone, or a window's upper end, is therefore no sign that it's stable. In the other limit, if its carbon can also become graphite with no barrier, which may be too easy, the precursor alone first goes on depositing at 525 °C in rev-vdW-DF2. Only bare C atoms and chains become graphite, so any other fragments can jam the face, and delay that by over 100 K. Near or below the simulated amounts of O*, DFT's layers rebuild the face or react, so their saturation is unsure, and a real face may go on reacting.", "rev-vdW-DF2": 798.0, "r²SCAN+rVV10": 873.0, "optB88-vdW": 823.0, "RPBE": 598.0}, {"member": "Mo(111)", "note": "No temperature can be given in RPBE. With shared crowding, 448 K. As the precursor lands, a ligand already lets go of much of its hold on the metal, so its binding includes that, and its first barriers aren't those of the whole molecule. Whether a search finds such a form is partly chance, and can make similar precursors' binding differ by over 2 eV. The precursor's carbon has no sink in the model's main runs, so any that stays shuts the face, and limits the growth by assumption. A lack of deposition by the precursor alone, or a window's upper end, is therefore no sign that it's stable. In the other limit, if its carbon can also become graphite with no barrier, which may be too easy, the precursor alone first goes on depositing at 150 °C in rev-vdW-DF2. Only bare C atoms and chains become graphite, so any other fragments can jam the face, and delay that by over 100 K. Near or below the simulated amounts of O*, DFT's layers rebuild the face or react, so their saturation is unsure, and a real face may go on reacting.", "rev-vdW-DF2": 423.0, "r²SCAN+rVV10": 423.0, "optB88-vdW": 423.0}, {"member": "Mo(321)", "note": "In the model all sites are alike, and each fragment and top has the best place that was found, so on this face every site can act as the step's edge, and the terraces have no paths of their own. As the precursor lands, a ligand already lets go of much of its hold on the metal, so its binding includes that, and its first barriers aren't those of the whole molecule. Whether a search finds such a form is partly chance, and can make similar precursors' binding differ by over 2 eV. The precursor's carbon has no sink in the model's main runs, so any that stays shuts the face, and limits the growth by assumption. A lack of deposition by the precursor alone, or a window's upper end, is therefore no sign that it's stable. In the other limit, if its carbon can also become graphite with no barrier, which may be too easy, the precursor alone first goes on depositing at 150 °C in rev-vdW-DF2. Only bare C atoms and chains become graphite, so any other fragments can jam the face, and delay that by over 100 K. Near or below the simulated amounts of C* and O*, DFT's layers rebuild the face or react, so their saturation is unsure, and a real face may go on reacting.", "rev-vdW-DF2": 423.0, "r²SCAN+rVV10": 448.0, "optB88-vdW": 423.0, "RPBE": 523.0}], "agreement": {"margin": 25.0, "all methods but RPBE": {"on_each_member's_sign": {"agree": 3, "disagree": 0}, "on_each_pair's_order": {"agree": 2, "disagree": 0, "too_close_to_tell": 1}}, "all methods": {"on_each_member's_sign": {"agree": 3, "disagree": 0}, "on_each_pair's_order": {"agree": 2, "disagree": 0, "too_close_to_tell": 1}}, "r²SCAN+rVV10 against rev-vdW-DF2": {"on_each_member's_sign": {"agree": 3, "disagree": 0}, "on_each_pair's_order": {"agree": 2, "disagree": 0, "too_close_to_tell": 1}, "mean_difference": 33.3, "mean_absolute_difference_as_percent_of_the_mean_size": 6.1, "mean_absolute_difference_in_changes_between_members_as_percent_of_their_mean_size": 20.0}, "optB88-vdW against rev-vdW-DF2": {"on_each_member's_sign": {"agree": 3, "disagree": 0}, "on_each_pair's_order": {"agree": 2, "disagree": 0, "too_close_to_tell": 1}, "mean_difference": 8.33, "mean_absolute_difference_as_percent_of_the_mean_size": 1.5, "mean_absolute_difference_in_changes_between_members_as_percent_of_their_mean_size": 6.7}, "RPBE against rev-vdW-DF2": {"on_each_member's_sign": {"agree": 2, "disagree": 0}, "on_each_pair's_order": {"agree": 1, "disagree": 0}, "mean_difference": -50.0, "mean_absolute_difference_as_percent_of_the_mean_size": 24.6, "mean_absolute_difference_in_changes_between_members_as_percent_of_their_mean_size": 80.0}}}, {"quantity": "the width of the film's window of self-limited growth up to 400 °C, in K (25 for each temperature in it)", "methods_and_checks": ["Our own mean-field simulations of thermal ALD on one face of the film, every 25 °C from 50 to 650 °C, with rate constants from plane-wave DFT: rev-vdW-DF2's structures and vibrations, and each functional's single points. Doses are 10 Pa of the precursor for 2 s and 100 Pa of each co-reactant for 10 s. optB88-vdW is close kin to rev-vdW-DF2, and RPBE has no dispersion, which can give a molecule a false barrier to landing. The model has only the film's own surface and buries free carbon only where a quantity says so, so it can miss the decomposition that ends a real window. It assumes that by-products never return, so that an uphill cycle can run, that a dose of Si or B limits itself, and that just one layer of a compound film can react in a cycle, and mixes freely. It also assumes that H and a co-reactant's own species don't crowd the precursor's, though in DFT's layers they do. Many windows rest on that, so a note gives rev-vdW-DF2's value with shared crowding where it differs. Each cycle has its own list of steps, whose choice can change a carbon-bearing precursor's growth hundreds of times, and decide whether there is any. A full layer can jam, since a step's products need their whole size in it, which can give a false lack of growth. Growth can be very sensitive to those sizes: making one residue 7% smaller cut one cycle's a hundredfold, and giving fragments that differ only in H their own sizes, in place of one, moved some onsets by over 200 K, in several functionals alike. Growth counts as the film's where it's near its composition, the precursor doesn't go on depositing with its residues, and no one foreign solid stays favoured, with over one atom a nm² of its foreign elements on the face, through all the doses (in unlimited growth, the precursor's) of the last cycle, or of most of the last ones where they swing. One usually is after some dose, so a real film may be impure. Growth doesn't count as self-limited where a longer dose of the precursor, or of a co-reactant with Al or Zn, was found to raise the deposit steeply, to several layers. All four functionals put every checked deposition from a halide, a carbonyl or RuO4 too far uphill, by about half of its enthalpy's mean size, so a lack of growth, or etching, may be false even where they agree. This model missed our pass mark against published processes (70% of each outcome right, and temperatures within 50 K, better than guessing their median and 75% in order). So did an earlier version, whose cases guided its changes. It ran at its own doses, on flat faces, and is fitted to no case, but wasn't built blind to any. Growth counted, self-limited or not, at any temperature that the paper tried, unless one foreign solid stayed favoured. The figures are rev-vdW-DF2's. Its new cases are too few for a pass. Of 6 processes that grew the metal, it grew it in 3, but all of those are just old cases with one more dose. In 6 that grew an oxide or a nitride, it grew no metal, but nothing else either. For 7 precursors, its temperatures of decomposition were a mean 219 K from the published ones (42% of the absolute temperature; +162 K with its sign), or 120 K (23%; +40 K) if their carbon can become graphite, against 85 K for guessing their median. Many of the published ones are only upper bounds, and one is disputed. On the old cases, which are no test of the changes, it grew the metal in 19 of the 24 that did (RPBE in 4, and rev-vdW-DF2 in 2 if every adsorbate crowds every other), and wrongly in 3 of the 11 that didn't. It was off by 78 K (16%; +58 K) in 18 lowest reported temperatures of growth, against 47 K for guessing, and by 267 K (50%; +255 K) in 8 of decomposition, or 126 K (24%; +37 K) with graphite, against 86 K. Temperatures outside 50 to 650 °C count as those ends, and without graphite 9 of the 15 precursors didn't decompose below 650 °C. Most of the processes that grew the metal burn the ligands of Ru, Rh or Ir, and none confirms the model's growth from a chloride, or of a silicide or an aluminide. The model also missed our pass mark on published processes for Co, Cu, Ni, Pt, W and four nitrides, with no silicide or aluminide among them. They were listed beforehand, but the model was then changed after runs on closely related cycles, and a few weren't calculated. In rev-vdW-DF2 it grew the metal in 13 of 15 that did (7 if every adsorbate crowds every other, and 4 in RPBE), though two of those were only a Cu precursor's own decomposition. The count stayed at 13 until more of nitrogen's steps were added, which made it 14, but that came after these results had been seen, so the gain is no test. It grew the metal in just 2 of 12 more that had been set aside as poorer tests. It grew a conducting nitride in 2 of 10 that did, and only from 450 °C. Of 28 that gave an oxide, another nitride or nothing, it wrongly grew the conductor in 11 (4 with that crowding), and nothing in 14. With O₂ or O₃ as the only co-reactant, all 12 processes of Co, Cu, Ni and W really gave oxides, but it gave the metal in 7. It was off by a mean 122 K (23% of the absolute temperature; +89 K with its sign) in 11 lowest reported temperatures of growth, most of all on the nitrides, against 79 K for guessing their median. In 11 temperatures of decomposition, many only bounds and none on Cu or Ni, it was off by 264 K (51%; +264 K), or 135 K (26%; +84 K) with graphite, against 66 K. Those figures count as 650 °C the 2 that didn't grow below that, and the 7 that didn't decompose (1 with graphite)."], "members": [{"member": "Mo(110)", "note": "With shared crowding, 0 K. At 400 °C rev-vdW-DF2 favours solid C after Mo(CH2CHCH2)Cp(CO)2, by 0.78 eV an atom; and MoO2 after O3, by 1.65 eV an atom. The model keeps such atoms on top, for another dose to remove, so a real film may be less pure, or that solid. With O2 or O3 alone, all 12 checked published processes of Co, Cu, Ni and W gave oxides, which can't grow in these cycles, so the growth of metallic Mo is probably false. As the precursor lands, a ligand already lets go of much of its hold on the metal, so its binding includes that, and its first barriers aren't those of the whole molecule. Whether a search finds such a form is partly chance, and can make similar precursors' binding differ by over 2 eV. The precursor's carbon has no sink in the model's main runs, so any that stays shuts the face, and limits the growth by assumption. A lack of deposition by the precursor alone, or a window's upper end, is therefore no sign that it's stable. In the other limit, if its carbon can also become graphite with no barrier, which may be too easy, the precursor alone first goes on depositing at 525 °C in rev-vdW-DF2. Only bare C atoms and chains become graphite, so any other fragments can jam the face, and delay that by over 100 K. Near or below the simulated amounts of O*, DFT's layers rebuild the face or react, so their saturation is unsure, and a real face may go on reacting.", "rev-vdW-DF2": 50.0, "r²SCAN+rVV10": 0.0, "optB88-vdW": 25.0, "RPBE": 100.0}, {"member": "Mo(111)", "note": "With shared crowding, 0 K. The precursor's own deposition leaves 0 K of rev-vdW-DF2's window if its carbon can also become graphite with no barrier. At 350 °C rev-vdW-DF2 favours solid C after Mo(CH2CHCH2)Cp(CO)2, by 0.54 eV an atom; and MoO2 after O3, by 1.56 eV an atom. The model keeps such atoms on top, for another dose to remove, so a real film may be less pure, or that solid. With O2 or O3 alone, all 12 checked published processes of Co, Cu, Ni and W gave oxides, which can't grow in these cycles, so the growth of metallic Mo is probably false. As the precursor lands, a ligand already lets go of much of its hold on the metal, so its binding includes that, and its first barriers aren't those of the whole molecule. Whether a search finds such a form is partly chance, and can make similar precursors' binding differ by over 2 eV. The precursor's carbon has no sink in the model's main runs, so any that stays shuts the face, and limits the growth by assumption. A lack of deposition by the precursor alone, or a window's upper end, is therefore no sign that it's stable. In the other limit, if its carbon can also become graphite with no barrier, which may be too easy, the precursor alone first goes on depositing at 150 °C in rev-vdW-DF2. Only bare C atoms and chains become graphite, so any other fragments can jam the face, and delay that by over 100 K. MoO3 leaves as fast as its vapour pressure in the model allows at 625 to 650 °C in rev-vdW-DF2; 300 to 375 °C in RPBE. That rate is an upper bound, and the pressure can be several powers of ten off, so any etching, onset or end of growth there is unsure. Up to 400 °C the film is etched as MoO3 in only some functionals (375 to 400 °C in RPBE), so that may be their error. At 375 °C that gas's vapour pressure is about 1e-15 Pa in rev-vdW-DF2, 1e-18 Pa in r²SCAN+rVV10, 1e-16 Pa in optB88-vdW and 1e-4 Pa in RPBE. Near or below the simulated amounts of O*, DFT's layers rebuild the face or react, so their saturation is unsure, and a real face may go on reacting.", "rev-vdW-DF2": 125.0, "r²SCAN+rVV10": 75.0, "optB88-vdW": 75.0, "RPBE": 75.0}, {"member": "Mo(321)", "note": "With shared crowding, 0 K. The precursor's own deposition leaves 100 K of rev-vdW-DF2's window if its carbon can also become graphite with no barrier. At 350 °C rev-vdW-DF2 favours solid C after Mo(CH2CHCH2)Cp(CO)2, by 0.58 eV an atom; and MoO2 after O3, by 1.69 eV an atom. The model keeps such atoms on top, for another dose to remove, so a real film may be less pure, or that solid. With O2 or O3 alone, all 12 checked published processes of Co, Cu, Ni and W gave oxides, which can't grow in these cycles, so the growth of metallic Mo is probably false. In the model all sites are alike, and each fragment and top has the best place that was found, so on this face every site can act as the step's edge, and the terraces have no paths of their own. As the precursor lands, a ligand already lets go of much of its hold on the metal, so its binding includes that, and its first barriers aren't those of the whole molecule. Whether a search finds such a form is partly chance, and can make similar precursors' binding differ by over 2 eV. The precursor's carbon has no sink in the model's main runs, so any that stays shuts the face, and limits the growth by assumption. A lack of deposition by the precursor alone, or a window's upper end, is therefore no sign that it's stable. In the other limit, if its carbon can also become graphite with no barrier, which may be too easy, the precursor alone first goes on depositing at 150 °C in rev-vdW-DF2. Only bare C atoms and chains become graphite, so any other fragments can jam the face, and delay that by over 100 K. MoO3 leaves as fast as its vapour pressure in the model allows at 300 to 375 °C in RPBE. That rate is an upper bound, and the pressure can be several powers of ten off, so any etching, onset or end of growth there is unsure. At 150 °C in r²SCAN+rVV10 the cycles don't settle, but swing, and their mean is given. Such swings need the model's uniform layer, and may not be real. Up to 400 °C the film is etched as MoO3 in only some functionals (350 to 400 °C in RPBE), so that may be their error. At 350 °C that gas's vapour pressure is about 1e-16 Pa in rev-vdW-DF2, 1e-20 Pa in r²SCAN+rVV10, 1e-17 Pa in optB88-vdW and 1e-5 Pa in RPBE. Near or below the simulated amounts of C* and O*, DFT's layers rebuild the face or react, so their saturation is unsure, and a real face may go on reacting.", "rev-vdW-DF2": 125.0, "r²SCAN+rVV10": 75.0, "optB88-vdW": 125.0, "RPBE": 100.0}], "agreement": {"margin": 25.0, "all methods but RPBE": {"on_each_member's_sign": {"agree": 2, "disagree": 0, "too_close_to_tell": 1}, "on_each_pair's_order": {"agree": 2, "disagree": 0, "too_close_to_tell": 1}}, "all methods": {"on_each_member's_sign": {"agree": 2, "disagree": 0, "too_close_to_tell": 1}, "on_each_pair's_order": {"agree": 0, "disagree": 0, "too_close_to_tell": 3}}, "r²SCAN+rVV10 against rev-vdW-DF2": {"on_each_member's_sign": {"agree": 2, "disagree": 0, "too_close_to_tell": 1}, "on_each_pair's_order": {"agree": 2, "disagree": 0, "too_close_to_tell": 1}, "mean_difference": -50.0, "mean_absolute_difference_as_percent_of_the_mean_size": 50.0, "mean_absolute_difference_in_changes_between_members_as_percent_of_their_mean_size": 0.0}, "optB88-vdW against rev-vdW-DF2": {"on_each_member's_sign": {"agree": 2, "disagree": 0, "too_close_to_tell": 1}, "on_each_pair's_order": {"agree": 2, "disagree": 0, "too_close_to_tell": 1}, "mean_difference": -25.0, "mean_absolute_difference_as_percent_of_the_mean_size": 25.0, "mean_absolute_difference_in_changes_between_members_as_percent_of_their_mean_size": 66.7}, "RPBE against rev-vdW-DF2": {"on_each_member's_sign": {"agree": 3, "disagree": 0}, "on_each_pair's_order": {"agree": 0, "disagree": 0, "too_close_to_tell": 3}, "mean_difference": -8.33, "mean_absolute_difference_as_percent_of_the_mean_size": 41.7, "mean_absolute_difference_in_changes_between_members_as_percent_of_their_mean_size": 133.3}}}]}